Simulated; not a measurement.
{"title": "Ordered monolayers of R–SO₃H (R = butyl) on bare rutile TiO₂(110)", "method": "Plane-wave PAW DFT in VASP 6.6.1, at 0 K with no vibrations. rev-vdW-DF2 relaxed the structures, and r²SCAN+rVV10, optB88-vdW and BEEF-vdW are single points on those. The three vdW-DFs use VASP's recommended PAW datasets at 500 eV, and r²SCAN+rVV10 harder ones at 600 eV. The single points have real-space projectors, a dipole correction and on a metal a finer mesh of k-points than the relaxations. Smearing is Gaussian, of 0.15 eV on a metal and otherwise 0.03, and energies are extrapolated to none. At each density, rigid molecules with extended chains were packed from random starts, the learned potential PET-MAD-S with D3 relaxed and varied the best of those, and DFT relaxed the lowest few. The free molecule is the lowest of up to four conformers, with its chain extended. A second search on the potential began from the lowest arrangements of the heads and their protons that it had found with ethyl tails. Where a layer seemed to lie too high it had a further start, which was built from a like layer with another tail or on a like face, or came from a longer search on the potential.", "known_errors": "This kind of calculation missed our marks against measured monolayers, each of which was compared at its measured density, or else at the one with the lowest energy per molecule. For 33 layers the change of work function was off by 0.5 to 0.6 eV (69 to 87%, by the functional), mostly too negative, which is about as poor as guessing one value. Only 8 of those were measured from a clean face, and there rev-vdW-DF2 was off by 0.4 eV (56%). The tilts of 22 were off by 23° (109%), mostly too large. The thicknesses of 13 were off by 18%, and the densities of 18 by 19%, both mostly too small. The energies are unchecked. A second, harder search of 55 random layers found a packing over 0.1 eV lower for 3 of them, by up to 0.3 eV (16%). It moved their changes of work function, which depend strongly on the packing, by about 0.14 eV (12%) on average, and by up to 1.6 eV. Finer k-points moved 16 layers' energies by at most 0.02 eV (0.3% on average). The layer is a perfect crystal with at most three molecules in its cell, on a flat face. So small a cell can space the heads unevenly, which overstates a layer's crowding. A real layer has disordered chains, domains and pinholes, and may rebuild the face, as thiolates do on Cu, Ag and Au by binding adatoms. The search started from the stated form of the head, with acidic protons free to move, so another form may be lower. No barrier to forming the layer, or to its falling apart, was calculated. The energies leave out the entropy that a gas loses on binding, and any solvent, so they don't by themselves say which density forms. ", "face": {"name": "bare rutile TiO₂(110)", "made": "The slab was cut from the bulk crystal, with 3 trilayers, of which the lowest is held. Its back has split water, which stands in for the crystal below. It keeps the lattice constants of r²SCAN+rVV10, and was relaxed again in each layer's own cell.", "caveat": "Binding on this face swings with the number of layers. On the bare slab, split water is bound about 0.1 eV (8%) more strongly than the mean for six and seven layers, and NH₃ within 2% of it. The slab's highest filled level lies in its lower half, about 0.3 eV inside the upper half's gap."}, "molecule": {"formula": "C₄H₁₀O₃S", "smiles": "OS(=O)(=O)CCCC", "R": "butyl"}, "equation": "R–SO₃H → RSO₃* + H*", "notation": "* marks what is on the face, and a negative energy is downhill from the clean face and the gas. The H* is on one of the face's anions. A tilt is from the face's normal, and the thickness runs from the clean face's highest atom to each molecule's highest, both other than H, and is averaged over the cell's molecules. The change of work function is that of the vacuum level over the face, against that under the slab. It leaves out band bending.", "layers": [{"molecules_per_nm²": 5.23, "area_per_molecule_Å²": 19.1, "molecules_in_the_cell": 2, "k_points": "3×3", "energy_of_the_equation_per_molecule_eV": {"rev-vdW-DF2": -1.74, "r²SCAN+rVV10": -1.94, "optB88-vdW": -2.02, "BEEF-vdW": -1.33}, "energy_per_area_in_rev-vdW-DF2_eV_per_nm²": -9.1, "change_of_work_function_eV": {"rev-vdW-DF2": -1.01, "r²SCAN+rVV10": -1.0, "optB88-vdW": -1.0, "BEEF-vdW": -0.92}, "tilt_of_each_tail_degrees": [23, 21], "thickness_Å": 7.5, "gauche_bonds_within_the_cell's_tails": 0, "each_molecule's_bonds_to_the_face_Å": ["O–Ti 2.06, O–Ti 2.11", "none"], "packings_relaxed_with_the_potential": 476, "DFT's_other_packings_above_it_eV_per_molecule": [0.03, 0.03, 0.33], "notes_on_the_results": {"doubts": ["Not every molecule has a bond to the face, going by distances.", "Protons moved as it relaxed. In each cell the molecules have given 1 to the face, where by the equation they give 2. The values are of the relaxed structure."]}}, {"molecules_per_nm²": 3.49, "area_per_molecule_Å²": 28.7, "molecules_in_the_cell": 2, "k_points": "2×3", "energy_of_the_equation_per_molecule_eV": {"rev-vdW-DF2": -2.14, "r²SCAN+rVV10": -2.41, "optB88-vdW": -2.43, "BEEF-vdW": -1.55}, "energy_per_area_in_rev-vdW-DF2_eV_per_nm²": -7.4, "change_of_work_function_eV": {"rev-vdW-DF2": -0.88, "r²SCAN+rVV10": -0.85, "optB88-vdW": -0.87, "BEEF-vdW": -0.77}, "tilt_of_each_tail_degrees": [57, 59], "thickness_Å": 4.9, "gauche_bonds_within_the_cell's_tails": 0, "each_molecule's_bonds_to_the_face_Å": ["O–Ti 1.99", "O–Ti 2.07, O–Ti 2.15"], "packings_relaxed_with_the_potential": 480, "DFT's_other_packings_above_it_eV_per_molecule": [0.01, 0.04, 0.05]}, {"molecules_per_nm²": 2.61, "area_per_molecule_Å²": 38.3, "molecules_in_the_cell": 1, "k_points": "3×3", "energy_of_the_equation_per_molecule_eV": {"rev-vdW-DF2": -2.45, "r²SCAN+rVV10": -2.78, "optB88-vdW": -2.76, "BEEF-vdW": -1.78}, "energy_per_area_in_rev-vdW-DF2_eV_per_nm²": -6.4, "change_of_work_function_eV": {"rev-vdW-DF2": -1.39, "r²SCAN+rVV10": -1.39, "optB88-vdW": -1.39, "BEEF-vdW": -1.3}, "tilt_of_each_tail_degrees": [88], "thickness_Å": 3.1, "gauche_bonds_within_the_cell's_tails": 0, "each_molecule's_bonds_to_the_face_Å": ["O–Ti 2.13, O–Ti 2.15"], "packings_relaxed_with_the_potential": 231, "DFT's_other_packings_above_it_eV_per_molecule": [0.04, 0.05]}], "between_the_densities": {"molecules_per_nm²_with_the_lowest_energy_per_molecule": {"rev-vdW-DF2": 2.61, "r²SCAN+rVV10": 2.61, "optB88-vdW": 2.61, "BEEF-vdW": 2.61}, "one_density_is_within_0.05_eV_of_the_lowest_in_every_method": true, "energy_of_each_added_molecule_eV": {"from 2.61 to 3.49 per nm²": {"rev-vdW-DF2": -1.2, "r²SCAN+rVV10": -1.3, "optB88-vdW": -1.5, "BEEF-vdW": -0.9}, "from 3.49 to 5.23 per nm²": {"rev-vdW-DF2": -0.9, "r²SCAN+rVV10": -1.0, "optB88-vdW": -1.2, "BEEF-vdW": -0.9}}, "note": "An added molecule's energy is a small difference between two layers, which magnifies their errors several times."}, "structure_of_one_layer": {"molecules_per_nm²": 3.49, "cell_Å": [[-8.591, 1.743, 0.0], [1.449, -6.973, 0.0], [0.0, 0.0, 36.0]], "atoms_Å": ["O -8.49 1.58 1.39 held", "H -6.45 -4.73 1.00 held", "O -4.30 0.87 2.00 held", "H -3.32 -5.46 1.43 held", "Ti -4.76 -3.49 3.27 held", "Ti -1.66 -5.23 3.27 held", "O -1.94 0.15 3.27 held", "O -2.82 -3.64 3.27 held", "O -4.30 0.87 4.54 held", "O -8.57 1.72 5.31", "Ti -4.28 0.87 6.60", "Ti -3.54 -2.61 6.55", "O -2.39 -4.22 6.57", "O -0.89 -6.27 6.53", "O -8.59 1.77 7.86", "O -4.25 0.82 8.54", "Ti -8.58 1.72 9.78", "Ti -1.59 -5.24 9.97", "O -1.91 0.11 9.90", "O -2.80 -3.69 9.87", "O -4.31 0.82 11.13", "O -4.66 -3.65 1.39 held", "H -4.07 -2.98 1.00 held", "O -0.47 -4.36 2.00 held", "H -0.94 -3.72 1.43 held", "Ti -2.38 -1.74 3.27 held", "Ti 0.72 -3.49 3.27 held", "O -6.70 -3.33 3.27 held", "O -0.44 -1.90 3.27 held", "O -0.47 -4.36 4.54 held", "O -4.73 -3.50 5.31", "Ti -0.45 -4.38 6.61", "Ti -1.18 -0.90 6.58", "O -0.00 -2.48 6.58", "O -7.10 -2.78 6.52", "O -4.74 -3.49 7.86", "O -0.44 -4.40 8.54", "Ti -4.73 -3.51 9.76", "Ti -7.91 -1.81 9.89", "O -6.65 -3.34 9.83", "O -0.37 -1.90 9.82", "O -0.44 -4.37 11.08", "O -2.28 -1.90 1.39 held", "H -1.69 -1.24 1.00 held", "O -6.68 -0.87 2.00 held", "H -7.15 -0.23 1.43 held", "Ti 0.00 0.00 3.27 held", "Ti -5.49 0.00 3.27 held", "O -4.32 -1.59 3.27 held", "O -5.20 -5.38 3.27 held", "O -6.68 -0.87 4.54 held", "O -2.35 -1.76 5.32", "Ti -6.66 -0.90 6.58", "Ti -5.93 -4.38 6.51", "O -6.22 1.01 6.56", "O -4.71 -1.04 6.53", "O -2.36 -1.76 7.89", "O -6.63 -0.92 8.52", "Ti -2.36 -1.79 9.88", "Ti -5.49 -0.00 9.73", "O -4.27 -1.63 9.93", "O -5.17 -5.43 9.75", "O -6.63 -0.87 11.11", "O -4.04 -0.91 13.05", "S -2.66 -1.41 13.21", "O -1.77 -0.50 13.89", "O -2.13 -1.84 11.86", "C -2.72 -2.93 14.14", "C -1.34 -3.37 14.64", "C -1.44 -4.66 15.45", "C -0.14 -4.98 16.17", "H -3.40 -2.73 14.98", "H -3.18 -3.67 13.46", "H -0.92 -2.56 15.27", "H -0.66 -3.51 13.78", "H -1.70 -5.50 14.77", "H -2.27 -4.58 16.18", "H 0.70 -4.97 15.45", "H 0.08 -4.23 16.95", "H -0.17 -5.97 16.64", "O -6.93 -5.09 11.84", "S -6.13 -4.08 12.61", "O -6.84 -2.84 12.91", "O -4.84 -3.81 11.89", "C -5.82 -4.83 14.19", "C -5.02 -6.12 14.24", "C -5.00 -6.62 15.70", "C -4.15 -7.87 15.90", "H -5.36 -4.03 14.78", "H -6.85 -4.99 14.56", "H -4.00 -5.96 13.88", "H -5.49 -6.88 13.59", "H -6.04 -6.82 16.01", "H -4.63 -5.81 16.35", "H -4.44 -8.66 15.20", "H -3.08 -7.64 15.72", "H -4.25 -8.25 16.93", "H -4.15 0.22 11.94", "H -6.44 -1.44 11.90"]}, "run_times": ["rev-vdW-DF2 relaxation of a molecule in VASP, with the learned potential PET-MAD-S choosing the steps, 3 runs (18 atoms): 219 to 421 s each on 32 vCPUs (AMD EPYC, Intel Xeon).", "single points of a molecule in VASP, in rev-vdW-DF2, optB88-vdW, BEEF-vdW (18 atoms): 311 s on 32 vCPUs (AMD EPYC).", "single points of a molecule in VASP, in r²SCAN+rVV10 (18 atoms): 372 s on 32 vCPUs (AMD EPYC).", "search over packings with the learned potential PET-MAD-S and D3, 12 runs (66 to 99 atoms): 572 to 1,567 s each on 32 vCPUs (AMD EPYC, Intel Xeon).", "rev-vdW-DF2 relaxation in VASP, with the learned potential PET-MAD-S choosing the steps, 14 runs (60 to 99 atoms): 419 to 1,405 s each on 32 vCPUs (AMD EPYC, Intel Xeon).", "rev-vdW-DF2 relaxation in VASP, with the learned potential PET-MAD-S choosing the steps, 4 runs (42 atoms): 672 to 1,037 s each on 16 vCPUs (AMD EPYC, Intel Xeon).", "single points in VASP, in rev-vdW-DF2, optB88-vdW, BEEF-vdW, 4 runs (60 to 99 atoms): 332 to 722 s each on 32 vCPUs (AMD EPYC, Intel Xeon).", "single points in VASP, in r²SCAN+rVV10, 5 runs (42 to 99 atoms): 685 to 1,223 s each on 32 vCPUs (AMD EPYC, Intel Xeon).", "single points in VASP, in rev-vdW-DF2, with spin, 3 runs (60 to 99 atoms): 324 to 522 s each on 32 vCPUs (AMD EPYC).", "single points in VASP, in rev-vdW-DF2, optB88-vdW, BEEF-vdW (42 atoms): 570 s on 16 vCPUs (AMD EPYC).", "search over packings with the learned potential PET-MAD-S and D3, 6 runs (54 to 60 atoms): 268 to 378 s each on 16 vCPUs (AMD EPYC, Intel Xeon)."]}